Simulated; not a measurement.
{"film": "amorphous In–Zn oxide (In:Zn = 1:1)", "defect": "an oxygen vacancy", "series": "Oxygen vacancies in amorphous In–Zn oxide (In:Zn = 1:1), from site to site", "method": "Plane-wave PAW DFT in our DFT code, at the one k-point (¼, ¼, ¼) and at the film's own fixed lattice. r²SCAN found the structures, with the middle of a smooth cutoff at 330 eV in the searches and then at 540 eV. HSE06, DD-PBE0 and HISS are single points at those structures, at 510 eV. DD-PBE0 has 1/ε∞ = 0.248 of exact exchange, by the film's calculated ε∞, and HISS is a double range-separated hybrid. An even number of electrons was relaxed without spin, and then tested for a lower magnetic state in r²SCAN, but in the hybrids only at saddles with a narrow gap. \"HSE06, relaxed\" is no single point, but has each structure converged again in HSE06. At each charge DFT relaxed starting structures about the site, and for a full shell that stayed there a learned potential proposed more. The lowest form at the site was taken, which needn't be the lowest in the cell. Where hops were searched, it then settled, step by step, into any lower minimum that it reaches with its electrons kept, either over less than 0.2 eV or, if that minimum is no hop away, by a way no higher than its lowest hop. Values are for the settled form unless they say otherwise. A vacancy lies at that O site of the perfect film which is left over when all O are matched to those by the least movement, so it can move while trapped electrons stay on some of the same metals. An ionised one often settles at another site, and its main level then includes that move. Annealing, which wasn't done, would let an ionised one find lower sites and the glass close up further about it, and so raise its levels. A hop moves an O or H by over 1.5 Å to another site, or changes what an H is bonded to. It keeps any trapped electrons at every minimum and saddle on its way, and in r²SCAN has a barrier back of at least 0.15 eV. Its barrier is r²SCAN's highest saddle over the start, with no zero-point energy or correction for images. Where it has several, those within 0.1 eV of that one were tested too, and some lower ones, as where its prefactor is large. Its rate adds the waiting time over any of them that lengthens the wait by a quarter or more in some method. An untested one may still be the slowest. A rate is along that one way, and counts no time in any minimum but the start. A hop's end may fall further. A single hop may be undone, so these aren't the activation energies of diffusion. Climbing-image nudged elastic bands (NEBs) ran towards the likeliest neighbouring minima. A saddle was sought at each hump, and any that converged was relaxed down both sides, until saddles, or NEBs with no hump, joined the two ends, or a few rounds had run. The lowest hops found are given, with each sort of end in turn. Rates are from harmonic transition-state theory with quantum modes and no thermal expansion, times Skodje and Truhlar's tunnelling factor for a parabolic barrier. A prefactor is one saddle's rate divided by exp(−barrier/kT), so it includes the zero-point energy, which the barrier leaves out. Every method's rate has r²SCAN's prefactor, in which any other mode within 15 cm⁻¹ of zero counts as 15. The modes are the whole cell's, at the lower cutoff. Structures and charges are r²SCAN's. In, Ga and Zn count as bonded to O within 2.65, 2.35 and 2.5 Å, and to H within 2.45, 2.2 and 2.25. A bond to O is broken or made if it passes that by 0.15 Å on both sides. Coordinates are in Å from the O, the vacant site, the H or the middle of two H.", "film's_making": "The film is modelled by 7 cubic, periodic and stoichiometric cells of 162 atoms, with no surface and no hydrogen of their own. A learned potential cooled each from a melt, at 10 K/ps from 1,900 to 700 K, at no pressure. 5 more of this film's cells were dropped for beginning to crystallise. r²SCAN relaxed the cells to zero pressure, though a cube keeps a shear stress of about 1 GPa, and aged them: it put a vacancy (neutral, and +2) or a proton at each O, or a hydride beside each metal atom, relaxed, undid that and relaxed again, and kept any form that was over 0.04 eV lower with no O–O or metal–metal bond. A wider search can still find lower ones. A sputtered or ALD film isn't made so, and its structure may differ.", "known_errors": "At 34 sites r²SCAN's search was repeated with twice the effort and another seed. Of their 50 lowest barriers, 37 stayed within 0.05 eV. The rest moved by a median of 24%, and three several-fold, mostly as the defect began in another form. At the full cutoff and with opposite finite differences, 12 hops' r²SCAN prefactors moved by 0.08 of a decade (root mean square; 20%), but the harmonic approximation itself wasn't tested. Converged again in cells eight times as large, in r²SCAN at the lower cutoff, 61 barriers moved by 0.10 eV (root mean square; 12% of their mean), and most where the defect rearranges the film widely. Nine more had saddles whose filled level lay over r²SCAN's conduction edge or within 0.3 eV of it, and at least four of those ionised. Even with their electrons kept at the defect, the nine fell by 25% on average (17% in HSE06 at those structures), and two by over 75%. At the same structures, 31 r²SCAN barriers differed in VASP by 0.05 eV (root mean square; 6%). Against the RPA at the same structures, 36 barriers of defects with H were on average 12% lower in r²SCAN, and 7 to 8% in HSE06 and DD-PBE0, while HISS's scattered by 12%. For 24 of bare vacancies, the root mean square difference was 5% in HSE06 and DD-PBE0, 10% in r²SCAN and 14% in HISS. ", "lab_check": "We found no measured barrier or rate that is known to be this defect's, so these values are unchecked. Models of films' anneals and transistors' drift that were built on like calculations have missed their tests against measurements.", "cell": {"atoms": "In36 Zn36 O90", "side_Å": 12.78, "film's_density_g/cm³": 6.32}, "site": "cell 6, site 82 (In3), an O that was chosen at random, apart from its cell's others, but its defect then led to a lower form of the cell, in which it needn't be a typical one", "charges": [{"charge": "+2", "start": {"vacant_O_site_in_the_perfect_film,_which_isn't_the_chosen_one": {"its_metals_(and_how_many_O_each_has)": "In at 2.07 Å (5 O), In at 2.20 Å (5 O), In at 2.26 Å (6 O), In at 2.29 Å (6 O)", "Bader_charge_e": -1.28, "electron's_potential_energy_over_the_mean_at_O_eV": 0.1}}, "search": "19 relaxations at neighbouring places, 50 NEBs and 57 saddles, after pooling with another search in this cell", "hops": [{"hop": "the vacancy moves", "saddles_on_the_way": 3, "at_the_highest": "a rearrangement on the way", "film's_change": {"furthest_move": "O by 2.00 Å", "move_over_0.5_Å": "4 O and 1 Zn", "bonds_broken": "1 In–O and 1 Zn–O", "bonds_made": "3 In–O"}, "saddle": {"its_unstable_mode_moves_most": "O", "moving_O's_metals": "Zn at 1.98 Å (4 O), In at 2.12 Å (5 O), Zn at 2.16 Å (4 O)", "atoms_within_3.5_Å_of_the_moving_O_xyz": "O 0.00 0.00 0.00; Zn -1.87 0.28 -0.56; In 0.31 1.91 0.87; Zn 1.20 -1.60 -0.81; In 0.71 1.02 -2.35; In -1.33 -1.83 1.71; O -1.40 0.92 -2.31; O 0.96 -2.63 0.72; O 0.80 -1.12 -2.64; O 0.69 2.75 -1.10; O -2.97 -1.13 0.23; O 2.47 1.85 0.89; O -2.49 1.95 0.57; Zn 3.30 0.33 -0.01; O 0.70 1.53 2.88; O -1.99 -0.13 2.82", "imaginary_wavenumber_cm⁻¹": 85}, "end": {"metals_about_the_emptied_site": "InZn2"}, "end_over_the_start_eV": {"r²SCAN": 0.38, "HSE06": 0.68, "DD-PBE0": 0.67, "HISS": 0.98, "HSE06, relaxed": 0.66}, "barrier_eV": {"r²SCAN": 0.59, "HSE06": 0.91, "DD-PBE0": 0.9, "HISS": 1.26, "HSE06, relaxed": 0.89}, "barrier's_range_across_methods": {"eV": 0.67, "percent_of_their_mean": 73}, "zero-point_change_eV": -0.11, "other_saddles_that_slow_it": [{"over_r²SCAN's_highest_eV": {"r²SCAN": -0.03, "HSE06": -0.1, "DD-PBE0": -0.09, "HISS": -0.15}, "imaginary_wavenumber_cm⁻¹": 100, "zero-point_change_eV": -0.09, "prefactor_THz": {"100 °C": 720.0, "250 °C": 520.0, "400 °C": 450.0}}, {"over_r²SCAN's_highest_eV": {"r²SCAN": -0.12, "HSE06": -0.38, "DD-PBE0": -0.37, "HISS": -0.64}, "imaginary_wavenumber_cm⁻¹": 111, "zero-point_change_eV": -0.03, "prefactor_THz": {"100 °C": 64.0, "250 °C": 60.0, "400 °C": 58.0}}], "rates": {"100 °C": {"prefactor_THz": 3800.0, "log10_of_the_rate_per_second": {"r²SCAN": 7.0, "HSE06": 3.2, "DD-PBE0": 3.3, "HISS": -1.4, "HSE06, relaxed": 3.4}, "range_in_decades": 8.4}, "250 °C": {"prefactor_THz": 2500.0, "log10_of_the_rate_per_second": {"r²SCAN": 8.9, "HSE06": 6.4, "DD-PBE0": 6.5, "HISS": 3.2, "HSE06, relaxed": 6.6}, "range_in_decades": 5.7}, "400 °C": {"prefactor_THz": 2100.0, "log10_of_the_rate_per_second": {"r²SCAN": 10.0, "HSE06": 8.2, "DD-PBE0": 8.3, "HISS": 5.8, "HSE06, relaxed": 8.4}, "range_in_decades": 4.2}}, "notes": ["Its prefactor is unusually large, as the modes are much softer at the saddle. The harmonic rate may be too high.", "Its rates count the other saddles given too, while the barrier and the prefactor beside them are those of r²SCAN's highest alone. A height over it is from single points at both saddles, as the search left them, with spin tested only at a narrow gap. Relaxed HSE06 takes HSE06's."]}, {"hop": "the vacancy moves", "saddles_on_the_way": 4, "at_the_highest": "a rearrangement on the way", "film's_change": {"furthest_move": "O by 2.92 Å", "move_over_0.5_Å": "5 O, 2 Zn and 4 In", "bonds_broken": "5 In–O and 5 Zn–O", "bonds_made": "5 In–O and 4 Zn–O"}, "saddle": {"its_unstable_mode_moves_most": "O", "moving_O's_metals": "Zn at 1.88 Å (4 O), Zn at 1.91 Å (5 O), In at 2.06 Å (5 O)", "atoms_within_3.5_Å_of_the_moving_O_xyz": "O 0.00 0.00 0.00; Zn 1.54 1.02 -0.35; Zn -0.98 -1.64 -0.02; In -1.31 1.41 0.76; O -2.37 -0.42 1.12; O 0.33 2.75 0.19; O 1.04 -2.28 1.26; In 1.73 -0.70 2.39; O 2.83 0.49 1.01; O 1.57 1.61 -2.19; Zn -0.15 1.24 -2.91; O -1.60 -2.21 -1.78", "imaginary_wavenumber_cm⁻¹": 120}, "end": {"metals_about_the_emptied_site": "InZn3"}, "end_over_the_start_eV": {"r²SCAN": -0.06, "HSE06": -0.06, "DD-PBE0": -0.07, "HISS": -0.1, "HSE06, relaxed": -0.04}, "barrier_eV": {"r²SCAN": 0.68, "HSE06": 0.7, "DD-PBE0": 0.7, "HISS": 0.74, "HSE06, relaxed": 0.72}, "barrier's_range_across_methods": {"eV": 0.06, "percent_of_their_mean": 8}, "zero-point_change_eV": -0.02, "other_saddles_that_slow_it": [{"over_r²SCAN's_highest_eV": {"r²SCAN": -0.06, "HSE06": 0.16, "DD-PBE0": 0.16, "HISS": 0.43}, "imaginary_wavenumber_cm⁻¹": 43, "zero-point_change_eV": -0.12, "prefactor_THz": {"100 °C": 7100.0, "250 °C": 4700.0, "400 °C": 4000.0}}], "rates": {"100 °C": {"prefactor_THz": 24.0, "log10_of_the_rate_per_second": {"r²SCAN": 4.2, "HSE06": 3.7, "DD-PBE0": 3.8, "HISS": 0.1, "HSE06, relaxed": 3.5}, "range_in_decades": 4.1}, "250 °C": {"prefactor_THz": 24.0, "log10_of_the_rate_per_second": {"r²SCAN": 6.8, "HSE06": 6.6, "DD-PBE0": 6.6, "HISS": 4.4, "HSE06, relaxed": 6.4}, "range_in_decades": 2.4}, "400 °C": {"prefactor_THz": 24.0, "log10_of_the_rate_per_second": {"r²SCAN": 8.3, "HSE06": 8.1, "DD-PBE0": 8.1, "HISS": 6.8, "HSE06, relaxed": 7.9}, "range_in_decades": 1.5}}, "notes": ["Its rates count the other saddle given too, while the barrier and the prefactor beside them are those of r²SCAN's highest alone. A height over it is from single points at both saddles, as the search left them, with spin tested only at a narrow gap. Relaxed HSE06 takes HSE06's."]}, {"hop": "the vacancy moves", "saddles_on_the_way": 2, "film's_change": {"furthest_move": "O by 2.21 Å", "move_over_0.5_Å": "2 O and 1 In", "bonds_broken": "3 In–O and 2 Zn–O", "bonds_made": "2 In–O"}, "saddle": {"its_unstable_mode_moves_most": "O", "moving_O's_metals": "In at 2.02 Å (5 O), In at 2.02 Å (5 O), Zn at 2.05 Å (5 O)", "atoms_within_3.5_Å_of_the_moving_O_xyz": "O 0.00 0.00 0.00; In 0.29 1.83 -0.79; In -0.70 -1.20 1.46; Zn 0.60 -1.25 -1.50; O 1.20 0.52 -2.26; O -0.22 -2.62 -0.14; O -1.03 0.62 2.70; O 2.42 -1.83 -0.36; O 0.37 2.87 1.21; Zn -2.94 -0.88 -0.98; In 3.16 -0.41 0.97; O -3.31 0.68 -0.04; O -1.42 2.87 -1.14; O 0.66 -2.22 2.62", "imaginary_wavenumber_cm⁻¹": 132}, "end": {"metals_about_the_emptied_site": "In2Zn2"}, "end_over_the_start_eV": {"r²SCAN": -0.01, "HSE06": 0.11, "DD-PBE0": 0.1, "HISS": 0.22, "HSE06, relaxed": 0.12}, "barrier_eV": {"r²SCAN": 0.68, "HSE06": 0.7, "DD-PBE0": 0.7, "HISS": 0.73, "HSE06, relaxed": 0.71}, "barrier's_range_across_methods": {"eV": 0.05, "percent_of_their_mean": 7}, "zero-point_change_eV": -0.02, "rates": {"100 °C": {"prefactor_THz": 46.0, "log10_of_the_rate_per_second": {"r²SCAN": 4.4, "HSE06": 4.2, "DD-PBE0": 4.2, "HISS": 3.7, "HSE06, relaxed": 4.1}, "range_in_decades": 0.7}, "250 °C": {"prefactor_THz": 47.0, "log10_of_the_rate_per_second": {"r²SCAN": 7.1, "HSE06": 7.0, "DD-PBE0": 6.9, "HISS": 6.6, "HSE06, relaxed": 6.8}, "range_in_decades": 0.5}, "400 °C": {"prefactor_THz": 47.0, "log10_of_the_rate_per_second": {"r²SCAN": 8.6, "HSE06": 8.5, "DD-PBE0": 8.5, "HISS": 8.2, "HSE06, relaxed": 8.4}, "range_in_decades": 0.4}}}], "notes": ["1 of the lowest hops didn't hold at the full cutoff."]}, {"charge": "0", "start": {"vacant_O_site_in_the_perfect_film": {"its_metals_(and_how_many_O_each_has)": "In at 2.10 Å (6 O), In at 2.11 Å (5 O), In at 2.15 Å (6 O)", "Bader_charge_e": -1.29, "electron's_potential_energy_over_the_mean_at_O_eV": 0.22}, "trapped_electrons": {"of_the_highest_filled_level": "In with 5 O has 17% (and gains 0.56 e), In with 4 O has 6% (and gains 0.22 e), In with 5 O has 5% (and gains 0.18 e)", "closest_of_those_metals": "In–In at 3.15 Å, against 3.05 in the perfect film"}}, "search": "13 relaxations at neighbouring places, 13 NEBs and 13 saddles", "ionising": "It can give electrons to the conduction band. In r²SCAN the lowest such way found has its top 0.00 eV over the start. That is only an upper bound, and has no rate, since the band lies well over its true edge at this k-point. That way is lower than any hop that was found at this charge, so in r²SCAN it would probably ionise first.", "hops": [{"hop": "the vacancy moves", "saddles_on_the_way": 1, "film's_change": {"furthest_move": "O by 3.61 Å", "move_over_0.5_Å": "3 O", "bonds_broken": "2 In–O and 2 Zn–O", "bonds_made": "4 In–O and 1 Zn–O"}, "saddle": {"its_unstable_mode_moves_most": "O", "moving_O's_metals": "Zn at 1.97 Å (5 O), In at 2.11 Å (5 O)", "atoms_within_3.5_Å_of_the_moving_O_xyz": "O 0.00 0.00 0.00; Zn 1.01 -1.41 0.94; In 1.58 0.54 -1.28; Zn -1.04 -2.37 -0.49; O -0.08 1.40 -2.32; O -0.77 -2.39 1.45; O 2.90 -0.26 0.22; In -1.73 -0.04 -2.45; In -0.62 2.89 -0.85; O 1.60 -0.58 2.57; In 0.53 1.13 2.94; O -1.47 0.47 2.89; Zn -2.51 1.54 1.56; O -2.57 2.20 -0.33; Zn -2.28 -1.32 2.16; O 2.07 -1.08 -2.54", "imaginary_wavenumber_cm⁻¹": 172}, "end": {"trapped_electrons": {"of_the_highest_filled_level": "In with 4 O has 19% (and gains 0.68 e), Zn with 3 O has 13% (and gains 0.29 e), In with 5 O has 5% (and gains 0.17 e)", "closest_of_those_metals": "In–Zn at 2.91 Å, against 3.23 in the perfect film"}, "metals_about_the_emptied_site": "In2Zn"}, "end_over_the_start_eV": {"r²SCAN": -0.12, "HSE06": -0.18, "DD-PBE0": -0.21, "HISS": -0.26}, "barrier_eV": {"r²SCAN": 1.56, "HSE06": 1.54, "DD-PBE0": 1.53, "HISS": 1.67, "HSE06, relaxed": 1.49}, "barrier's_range_across_methods": {"eV": 0.18, "percent_of_their_mean": 12}, "zero-point_change_eV": -0.01, "rates": {"100 °C": {"prefactor_THz": 11.0, "log10_of_the_rate_per_second": {"DD-PBE0": -7.7, "HISS": -9.5, "HSE06, relaxed": -7.0}, "range_in_decades": 2.5}, "250 °C": {"prefactor_THz": 11.0, "log10_of_the_rate_per_second": {"DD-PBE0": -1.8, "HISS": -3.0, "HSE06, relaxed": -1.3}, "range_in_decades": 1.8}, "400 °C": {"prefactor_THz": 11.0, "log10_of_the_rate_per_second": {"DD-PBE0": 1.5, "HISS": 0.5, "HSE06, relaxed": 1.9}, "range_in_decades": 1.4}}, "notes": ["At the saddle, in r²SCAN, the highest filled level lies over the conduction edge or within 0.3 eV of it, so in a larger cell the band may take its electrons.", "At the end, relaxing in HSE06 led to another structure, with a move of 0.5 Å, so that has no value."]}], "notes": ["At the start, in r²SCAN and HSE06, the highest filled level lies over the conduction edge or within 0.3 eV of it, so in a larger cell the band may take its electrons."]}], "note_on_the_runs": "A run of rough relaxations has up to four, with the time of all and the steps of the longest.", "run_times": ["rough r²SCAN relaxations of a search, in our DFT code, 10 runs (161 atoms): 54 to 560 s each on 8 vCPUs (AMD EPYC).", "rough r²SCAN bands, with their saddles and descents, in our DFT code, 135 runs (161 atoms): 95 to 4,092 s each on 8 vCPUs (AMD EPYC, Intel Xeon).", "rough r²SCAN relaxations of a search, in our DFT code, 10 runs (161 atoms): 50 to 1,666 s each on 4 vCPUs (AMD EPYC, Intel Xeon).", "rough r²SCAN bands, with their saddles and descents, in our DFT code, 23 runs (161 atoms): 187 to 2,553 s each on 4 vCPUs (AMD EPYC, Intel Xeon).", "a rough r²SCAN saddle and its descents, in our DFT code, 3 runs (161 atoms): 350 to 439 s each on 4 vCPUs (AMD EPYC 9755).", "r²SCAN saddle search and single point, in our DFT code, 4 runs (161 atoms): 173 to 354 s each on 8 vCPUs (AMD EPYC, AMD EPYC 9755).", "single points in HSE06, DD-PBE0, HISS, with the search for lower states, in our DFT code, 9 runs (161 atoms): 36 to 102 s each on one H100.", "HSE06 saddle search and single point, in our DFT code, 4 runs (161 atoms): 28 to 44 s each on one H100.", "r²SCAN relaxation and single point, in our DFT code, 6 runs (161 atoms): 128 to 418 s each on 8 vCPUs (AMD EPYC, AMD EPYC 9755, Intel Xeon).", "HSE06 relaxation and single point, in our DFT code, 5 runs (161 atoms): 20 to 25 s each on one H100.", "the whole cell's rough r²SCAN force constants, by finite differences, in our DFT code, 10 runs (161 atoms): 167 to 189 s each on one H100.", "single points in r²SCAN, HSE06, DD-PBE0, HISS, with the search for lower states, in our DFT code, 5 runs (161 atoms): 41 to 57 s each on one H100."]}